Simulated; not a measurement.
{"material": "amorphous Si₈₆Ta₉Sc₅ oxynitride with 20% N", "family": "silicate, aluminate and oxynitride glasses", "design": {"Al": 0, "Mg": 0, "Sr": 0, "La": 0, "Y": 0, "Sc": 5, "Ta": 9, "Ti": 0, "nitrogen": 20}, "nominal_atomic_percent": {"Si": 30.32, "Ta": 3.17, "Sc": 1.76, "O": 51.8, "N": 12.95}, "method": "One small cell of this glass, which a learned potential quenched from the melt. r²SCAN in the DFT code relaxed the atoms without spin, in a cell whose volume the potential had set, and HSE06 was run on the result. A gap lies between a cell's highest filled and lowest empty levels at Γ, so tail and defect states count. The formation energy is from the elements' crystals and O₂ and N₂ molecules, with no correction. The quench is many orders of magnitude faster than any real melt's, and the glass has no hydrogen or pores, so a deposited film may be denser or lighter. This composition may crystallise, unmix or lose nitrogen when it is really melted.", "check_against_measurements": "None of these values has been checked against measurements.", "atoms_in_the_cell": {"N": 10, "O": 40, "Sc": 1, "Si": 23, "Ta": 3}, "shows_crystalline_order": false, "formation_energy_ev_per_atom": -2.53, "r2scan_gap_ev": 2.872, "hse06_gap_ev": 3.898, "relaxation": {"converged": true, "steps": 7, "energy_change_ev": -0.141, "largest_force_left_ev_per_angstrom": 0.044}, "structure_from_the_learned_potential": {"cubic_cell_side_angstrom": 10.263, "positions_angstrom": {"N": [[7.019, 9.596, 9.76], [1.77, 4.326, 7.141], [6.077, 8.584, 1.786], [8.935, 9.435, 1.654], [2.595, 7.5, 9.524], [1.919, 6.514, 1.836], [7.988, 7.142, 6.001], [6.648, 0.792, 2.087], [3.668, 2.362, 8.966], [8.885, 1.478, 3.367]], "O": [[5.179, 7.731, 8.681], [6.681, 2.657, 4.377], [4.698, 0.511, 4.09], [1.421, 9.586, 0.626], [3.195, 3.875, 0.964], [2.339, 4.375, 4.441], [9.873, 5.97, 7.766], [4.527, 6.499, 2.416], [2.912, 7.146, 4.333], [0.488, 10.139, 3.556], [4.122, 5.278, 8.572], [0.106, 5.609, 5.3], [9.863, 3.42, 8.362], [3.324, 9.338, 5.676], [7.017, 6.727, 3.435], [8.062, 9.758, 7.144], [7.585, 3.388, 6.903], [0.263, 2.989, 5.272], [6.422, 5.121, 5.298], [8.027, 1.605, 8.727], [2.329, 1.343, 4.297], [5.372, 7.598, 5.326], [5.02, 3.434, 6.416], [3.986, 1.405, 1.334], [7.523, 3.446, 1.98], [1.12, 5.21, 9.738], [3.338, 7.054, 6.911], [3.416, 1.439, 6.561], [3.369, 8.897, 2.49], [8.338, 9.357, 4.479], [2.509, 10.136, 8.556], [10.135, 8.211, 6.244], [9.616, 9.834, 9.326], [0.009, 7.493, 0.186], [6.609, 5.779, 1.032], [4.223, 9.483, 0.073], [5.088, 0.089, 8.067], [0.84, 3.017, 2.349], [5.586, 3.302, 0.302], [7.72, 4.125, 9.559]], "Sc": [[2.166, 4.516, 2.434]], "Si": [[3.117, 7.304, 2.718], [10.116, 9.088, 0.424], [6.865, 4.198, 0.685], [1.412, 6.645, 0.232], [2.629, 9.185, 9.874], [3.672, 0.891, 8.077], [7.382, 2.124, 2.951], [9.625, 6.63, 6.315], [3.792, 6.884, 8.453], [8.265, 3.153, 8.373], [7.275, 9.661, 1.231], [3.756, 7.788, 5.538], [9.178, 10.054, 3.256], [6.079, 6.906, 2.115], [8.594, 8.769, 5.971], [6.503, 3.582, 5.7], [0.527, 4.736, 8.307], [8.195, 0.009, 8.691], [5.457, 9.24, 9.211], [3.443, 0.581, 5.133], [6.689, 6.666, 5.016], [4.093, 2.724, 0.374], [1.151, 4.351, 5.504]], "Ta": [[3.613, 3.76, 7.591], [4.78, 10.21, 2.266], [0.549, 1.878, 3.741]]}}, "structure_relaxed_by_dft": {"cubic_cell_side_angstrom": 10.263, "positions_angstrom": {"N": [[7.013, 9.618, 9.767], [1.778, 4.321, 7.143], [6.052, 8.585, 1.775], [8.926, 9.435, 1.649], [2.584, 7.509, 9.538], [1.904, 6.482, 1.854], [8.026, 7.142, 5.945], [6.626, 0.792, 2.094], [3.685, 2.362, 8.956], [8.896, 1.49, 3.349]], "O": [[5.167, 7.736, 8.719], [6.68, 2.639, 4.389], [4.724, 0.514, 4.112], [1.398, 9.585, 0.609], [3.175, 3.895, 0.935], [2.37, 4.33, 4.437], [9.898, 5.984, 7.753], [4.51, 6.476, 2.429], [2.899, 7.126, 4.34], [0.518, 10.159, 3.535], [4.097, 5.286, 8.589], [0.177, 5.645, 5.284], [9.847, 3.436, 8.356], [3.331, 9.325, 5.677], [7.007, 6.739, 3.404], [8.066, 9.737, 7.136], [7.567, 3.398, 6.917], [0.238, 3.022, 5.272], [6.452, 5.111, 5.266], [8.051, 1.593, 8.718], [2.342, 1.365, 4.305], [5.371, 7.568, 5.318], [4.999, 3.464, 6.39], [3.948, 1.437, 1.38], [7.514, 3.468, 2.0], [1.125, 5.207, 9.741], [3.342, 7.052, 6.92], [3.449, 1.436, 6.557], [3.402, 8.872, 2.501], [8.396, 9.363, 4.475], [2.498, 10.139, 8.539], [10.152, 8.222, 6.274], [9.608, 9.786, 9.306], [10.259, 7.478, 0.187], [6.566, 5.77, 1.014], [4.19, 9.537, 0.069], [5.088, 0.065, 8.073], [0.838, 3.012, 2.342], [5.584, 3.27, 0.326], [7.71, 4.107, 9.576]], "Sc": [[2.167, 4.48, 2.446]], "Si": [[3.107, 7.283, 2.726], [10.094, 9.074, 0.424], [6.851, 4.193, 0.698], [1.403, 6.637, 0.253], [2.606, 9.2, 9.865], [3.681, 0.876, 8.067], [7.388, 2.13, 2.95], [9.657, 6.642, 6.293], [3.784, 6.907, 8.468], [8.253, 3.151, 8.382], [7.261, 9.661, 1.249], [3.765, 7.771, 5.533], [9.207, 10.074, 3.247], [6.048, 6.901, 2.1], [8.625, 8.767, 5.956], [6.499, 3.585, 5.698], [0.525, 4.743, 8.308], [8.196, 10.256, 8.676], [5.447, 9.247, 9.25], [3.44, 0.573, 5.126], [6.706, 6.662, 4.989], [4.075, 2.731, 0.389], [1.174, 4.353, 5.489]], "Ta": [[3.619, 3.779, 7.6], [4.76, 10.225, 2.293], [0.563, 1.906, 3.753]]}}, "run_times": ["a learned potential's quench at 7 K/ps in LAMMPS, 4 melts to a run, 4 runs (397 to 400 atoms): 3,427 to 4,502 s each on 4 vCPUs (AMD EPYC).", "a learned potential's quench of 6 small cells in LAMMPS (79 atoms): 339 s on 4 vCPUs (AMD EPYC).", "r²SCAN relaxation, 6 runs (77 to 79 atoms): 27 to 82 s each on 16 vCPUs (AMD EPYC).", "r²SCAN single point, 6 runs (77 to 79 atoms): 6 to 14 s each on 16 vCPUs (AMD EPYC, Intel Xeon).", "HSE06 single point, 6 runs (77 to 79 atoms): 15 to 25 s each on 16 vCPUs (AMD EPYC, Intel Xeon)."]}